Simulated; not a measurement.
{"formula": "Hf3Co2Ga4", "space_group": "P-6", "property": "altermagnetism and spin splitting", "method": {"name": "r²SCAN", "program": "dft", "known_error": "Its classing of a given order agreed with a second analysis for all 137 antiferromagnets in our tests, so it is as sure as the calculated order and structure."}, "notes": ["The values leave out spin–orbit coupling."], "caution": "The crystal's structure or ground state is in some doubt; see the notes after the results.", "structure": {"cell": {"a": 6.531, "c": 3.825}, "sites": [["Hf", "3j", 0.0158, 0.4165, 0], ["Co", "1a", 0, 0, 0], ["Co", "1d", "1/3", "2/3", 0.5], ["Ga", "1f", "2/3", "1/3", 0.5], ["Ga", "3k", 0.0128, 0.7631, 0.5]], "relaxed_in": "r²SCAN", "starting_structure": "a guess, made by putting other elements into another crystal's structure, and relaxing or resizing it with learned potentials"}, "values": {"is_altermagnet": false, "largest_spin_moment_within_a_sphere_μB": 0.85}, "ground_state": {"method": "r²SCAN", "program": "dft", "energy_above_hull_meV_per_atom": 0, "magnetic_order": "antiferromagnetic"}, "notes_on_the_results": {"notes": ["In the calculated order, spins are opposed in all of the Co2–Co2 pairs at 3.82 Å. An element's sites are numbered as they come in the structure. The real crystal's pattern can be another.", "It isn't an altermagnet, since a translation takes one spin's atoms to the other's, which makes the two spins' bands the same at every k-point. None of the orders that were searched is one.", "The remaining notes are on the crystal's structure and ground state.", "Only some starts reach its moments, and DFT often gives such a metal moments that the real one lacks, so this one's may not be real."]}}